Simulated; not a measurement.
{"material": "Cmcm TaB(010) on R-3m Bi₂Te₂S(0001)", "family": "metals on semiconductors and insulators", "design": {"substrate": "Bi2Te2S", "film": "TaB", "fit": 1}, "method": "One abrupt interface between two stoichiometric slabs in vacuum, at 0 K, with the film strained to the substrate. Indices are on the axes of each space group's standard setting. Each crystal was relaxed beforehand in r²SCAN+rVV10 in VASP. The learned potential PET-MAD ranked its faces and endings, and with D3 chose the arrangement, and but for magnetic metals and some other magnets set the film's thinning and inner displacements and each slab's far face, which DFT holds as they are. r²SCAN+rVV10 in our DFT code (PAW, 480 eV, dipole correction) relaxed up to 6 Å on each side of the interface, and the same atoms of each slab alone, for up to three pairs of endings. The values are those of the pair with the highest work of separation less the cost of its two cuts, which is the potential's less what the bare slabs gain in DFT. Band edges are those of the unstrained bulk crystals in HSE06, plus any spin–orbit shift, lined up by the atoms' potentials in each slab's middle, and followed to the interface along any field there. The spin–orbit shifts of Bi₂Te₂S are HSE06's own, on that build. They're how far the whole zone's edges move, against the mean potential, when the coupling is turned on.", "check_against_measurements": {"summary": "The barriers were compared with published measurements on 249 pairs, whatever face was measured and with a pair's two barriers related by its measured gap, and were 0.45 eV off for electrons and 0.53 for holes (root mean square), with the largest misses on wide gaps. Their differences between two substrates under one metal beat predicting none, though for electrons only narrowly without the gaps of over 5 eV, but those between two metals on one substrate didn't: they were 0.44 eV off against 0.38, though 70% of those measured at 0.2 eV or more had the right sign. The works were compared with those of 62 pairs, mostly from liquid drops on ceramics or glass and then raised by 28% (the median by which the solid metals' calculated surface energies exceed their liquids' measured surface tensions), and were 0.76 J/m² too high on average, most of all on nitrides, SiC and diamond, and their differences were worse than predicting none (1.04 against 0.54 J/m²). The dipole is unchecked. Where two metals' barriers were calculated to differ by 0.65 eV or more, the measured difference was typically a third of that, so a ranking of metals is the calculation's, and may not hold in real contacts. The 25 electron barriers that were calculated at 0.6 eV or less, with 1.5 eV or more for holes, were 0.5 eV too low on average. About a fifth of the library was added after this comparison: most of its magnets, ordered alloys and semimetals, every crystal of over 24 atoms, and those with Pr, Nd or a noble gas. Eleven electron barriers with those metals, seven of them Cr's, were then 0.77 eV off, or 0.43 without Cr on BN, which was 2.2 eV too low. Three more were stopped unfinished.", "properties": {"electron barrier": {"bar": "missed, with an error in a change of substrate of 0.63 eV, against a bar of 0.40 and 1.31 for predicting no change", "least_change_taken_as_resolved": "0.65 eV"}, "hole barrier": {"bar": "missed, with an error in a change of substrate of 0.80 eV, against a bar of 0.40 and 1.71 for predicting no change", "least_change_taken_as_resolved": "0.8 eV"}}, "failed": {"a barrier's change between two metals on one substrate": "an error of 0.44 eV, against a bar of 0.40 and 0.38 for predicting no change", "work of separation": "an error in a change of 1.04 J/m², against a bar of 0.45 and 0.54 for predicting no change"}}, "known_limit": "Against measurements of liquid metals on crystals with a gap, this method's works of separation did worse than predicting no change. They are those of ideal, clean faces, and can be many times the measured ones, above all on diamond, SiC and nitrides. Our DFT code often warns that a k-mesh, which is shifted off Γ, lacks the crystal's symmetry. For 107 bulk crystals with that warning, the HSE06 gaps were within 0.1 eV of VASP's. Its effect on the slabs is untested.", "warnings": ["Nothing tests how far the two crystals would react in time, or whether this interface could be grown. Other faces, endings or oxygen contents can give very different values."], "caution": "Some of these results are doubtful; see the notes after them.", "substrate": {"formula": "Bi2Te2S", "space_group": "R-3m", "lattice_lengths_A": [4.259, 4.259, 30.581], "face": "(0001)", "cells_in_the_ending": 1, "outer_planes_before_relaxing": "Te, Bi at 1.8 Å", "on_the_relaxed_bare_face": "each element's outermost atom lies at a depth of 0.0 Å for Te, 1.8 Å for Bi and 3.5 Å for S", "hse06_gap_eV": 0.14, "r2scan_rvv10_gap_without_spin_orbit_coupling_eV": 0.61, "spin_orbit_coupling_included": true, "bare_ionisation_energy_eV": 5.33, "bare_electron_affinity_eV": 5.2}, "film": {"formula": "TaB", "space_group": "Cmcm", "lattice_lengths_A": [3.273, 8.664, 3.15], "face": "(010)", "cells_in_the_ending": 1, "outer_planes_before_relaxing": "Ta, B at 0.7 Å, B at 1.8 Å, Ta at 2.5 Å", "on_the_relaxed_bare_face": "each element's outermost atom lies at a depth of 0.0 Å for Ta and 0.8 Å for B", "note": "The lattice lengths are the unstrained crystal's, and the bare levels the strained film's.", "bare_work_function_eV": 4.55}, "fit": "11 cells of TaB(010) on 7 of Bi₂Te₂S(0001), with [20-1] along [10-10], in 110.0 Å² and 237 atoms; the film is strained by +1.7% and −4.6% in the plane and +1.1% along its normal", "values": {"electron_barrier_eV": null, "hole_barrier_eV": null, "work_of_separation_J_per_m2": 2.63, "shortest_distance_across_A": 2.73, "interface_dipole_eV": null}, "standard_errors": {"electron_barrier_eV": null, "hole_barrier_eV": null, "interface_dipole_eV": null}, "definitions": {"electron_barrier_eV": "The substrate's conduction edge less the Fermi level.", "hole_barrier_eV": "The Fermi level less the substrate's valence edge.", "work_of_separation_J_per_m2": "The energy to part the interface into two relaxed slabs, with the film still strained.", "shortest_distance_across_A": "The shortest distance between an atom of the substrate and one of the film.", "interface_dipole_eV": "How far joining raises the film's levels against the substrate's, from where a common vacuum level puts them.", "standard_errors": "Rough allowances for tied endings, a field in a slab, charge in r²SCAN's bands or a semimetal's gap on the k-mesh. They aren't statistical, and leave out the method's own error."}, "search": ["the learned potential PET-MAD, with D3's dispersion, relaxed 32 placings of 2 pairs of endings, and has a work of separation of 2.46 J/m² for this one", "Bi₂Te₂S ends, before relaxing and in one cell of its face, in Te, Bi at 1.8 Å", "TaB ends, before relaxing and in one cell of its face, in Ta, B at 0.7 Å, B at 1.8 Å, Ta at 2.5 Å"], "other_endings": [], "bonding": "shortest distance across 2.73 Å (Ta–Te, the film's atom first); contacts within 1.17 times their covalent radii and 0.7 Å of both atoms' shortest: Ta–Te 20.9 per nm² at 2.73–3.11 Å, Ta–Bi 3.6 per nm² at 3.10–3.17 Å", "structure": {"cell_A": [[0.0, 7.377, 0.0], [-14.907, -3.689, 0.0], [0.0, 0.0, 56.0]], "symbols": "Te Bi S Bi Te Te Bi S Bi Te Te Bi S Bi Te Te Bi S Bi Te Te Bi S Bi Te Te Bi S Bi Te Te Bi S Bi Te Te Bi S Bi Te Te Bi S Bi Te Te Bi S Bi Te Te Bi S Bi Te Te Bi S Bi Te Te Bi S Bi Te Te Bi S Bi Te Te Bi S Bi Te Te Bi S Bi Te Te Bi S Bi Te Te Bi S Bi Te Te Bi S Bi Te Te Bi S Bi Te Te Bi S Bi Te Ta B B Ta Ta B B Ta Ta B B Ta Ta B B Ta Ta B B Ta Ta B B Ta Ta B B Ta Ta B B Ta Ta B B Ta Ta B B Ta Ta B B Ta Ta B B Ta Ta B B Ta Ta B B Ta Ta B B Ta Ta B B Ta Ta B B Ta Ta B B Ta Ta B B Ta Ta B B Ta Ta B B Ta Ta B B Ta Ta B B Ta Ta B B Ta Ta B B Ta Ta B B Ta Ta B B Ta Ta B B Ta Ta B B Ta Ta B B Ta Ta B B Ta Ta B B Ta Ta B B Ta", "substrate_atoms": 105, "positions_from_the_learned_potential_A": [[-10.64, 3.69, 7.24], [-10.64, 1.24, 9.01], [-12.77, 2.46, 10.76], [-10.65, 3.69, 12.48], [-10.65, 1.23, 14.26], [-12.78, 2.46, 17.44], [-12.78, 0.0, 19.21], [-10.65, 1.23, 20.94], [-12.78, 2.46, 22.67], [-12.78, 0.0, 24.45], [-10.65, 1.23, 27.63], [-12.78, 2.46, 29.41], [-12.73, 0.1, 30.9], [-11.15, 1.47, 34.86], [-11.66, -2.31, 35.58], [-6.38, 3.69, 7.24], [-6.38, 1.24, 9.01], [-8.51, 2.46, 10.76], [-6.39, 3.69, 12.48], [-6.39, 1.23, 14.26], [-8.52, 2.46, 17.44], [-8.52, 0.0, 19.21], [-6.39, 1.23, 20.94], [-8.52, 2.46, 22.67], [-8.52, 0.0, 24.45], [-6.39, 1.23, 27.63], [-8.52, 2.46, 29.41], [-8.46, 0.0, 31.02], [-7.29, 1.43, 32.84], [-7.54, 3.31, 35.66], [-8.51, 0.0, 7.24], [-8.51, 4.92, 9.01], [-10.64, -1.23, 10.76], [-8.52, -0.0, 12.48], [-8.52, 4.92, 14.26], [-10.65, -1.23, 17.44], [-10.65, 3.69, 19.21], [-8.52, 4.92, 20.94], [-10.65, -1.23, 22.67], [-10.65, 3.69, 24.45], [-8.52, 4.92, 27.63], [-10.65, -1.23, 29.41], [-10.7, 3.65, 30.89], [-9.5, 3.51, 33.15], [-8.6, -0.49, 35.39], [-2.12, 3.69, 7.24], [-2.12, 1.24, 9.01], [-4.25, 2.46, 10.76], [-2.13, 3.69, 12.48], [-2.13, 1.23, 14.26], [-4.26, 2.46, 17.44], [-4.26, 0.0, 19.21], [-2.13, 1.23, 20.94], [-4.26, 2.46, 22.67], [-4.26, 0.0, 24.45], [-2.13, 1.23, 27.63], [-4.26, 2.46, 29.41], [-4.09, 0.04, 31.27], [-2.04, 1.11, 32.54], [-4.05, 2.63, 35.04], [-4.25, 0.0, 7.24], [-4.25, 4.92, 9.01], [-6.38, -1.23, 10.76], [-4.26, -0.0, 12.48], [-4.26, 4.92, 14.26], [-6.39, -1.23, 17.44], [-6.39, 3.69, 19.21], [-4.26, 4.92, 20.94], [-6.39, -1.23, 22.67], [-6.39, 3.69, 24.45], [-4.26, 4.92, 27.63], [-6.39, -1.23, 29.41], [-6.21, 3.71, 31.43], [-4.25, 4.74, 32.91], [-5.47, -0.85, 35.03], [-12.77, 0.0, 7.24], [-12.77, -2.45, 9.01], [-14.9, -1.23, 10.76], [-12.78, -0.0, 12.48], [-12.78, -2.46, 14.26], [-0.0, 2.46, 17.44], [-14.91, -3.69, 19.21], [-12.78, -2.46, 20.94], [-0.0, 2.46, 22.67], [-14.91, -3.69, 24.45], [-12.78, -2.46, 27.63], [-14.91, -1.23, 29.41], [-0.15, 0.07, 31.12], [-13.33, -0.09, 33.37], [-0.61, 2.74, 35.58], [-14.9, -3.69, 7.24], [-14.9, 1.24, 9.01], [-2.12, 6.15, 10.76], [-0.0, 7.38, 12.48], [-14.91, 1.23, 14.26], [-2.13, 6.15, 17.44], [-2.13, 3.69, 19.21], [-0.0, 4.92, 20.94], [-2.13, 6.15, 22.67], [-2.13, 3.69, 24.45], [-0.0, 4.92, 27.63], [-2.13, 6.15, 29.41], [-2.13, 3.43, 31.31], [-13.93, 2.66, 34.73], [-2.14, 6.14, 35.53], [-1.4, 4.51, 48.76], [-3.44, 5.34, 47.96], [-2.08, 6.02, 47.01], [-4.11, -0.52, 46.22], [-2.08, 6.02, 44.4], [-4.11, -0.52, 43.65], [-1.4, 4.51, 42.63], [-3.44, 5.35, 41.87], [-1.4, 4.5, 40.04], [-3.44, 5.33, 39.23], [-2.08, 6.0, 38.37], [-4.11, -0.53, 37.47], [-2.76, 0.15, 48.76], [-4.79, 0.99, 47.96], [-3.44, 1.66, 47.01], [-5.47, 2.5, 46.22], [-3.43, 1.66, 44.4], [-5.47, 2.5, 43.65], [-2.76, 0.15, 42.63], [-4.79, 0.99, 41.87], [-2.76, 0.14, 40.04], [-4.79, 0.99, 39.24], [-3.43, 1.64, 38.29], [-5.48, 2.52, 37.49], [-4.12, 3.17, 48.76], [-6.15, 4.0, 47.96], [-4.79, 4.68, 47.01], [-6.82, 5.51, 46.22], [-4.79, 4.68, 44.4], [-6.82, 5.52, 43.65], [-4.11, 3.17, 42.63], [-6.14, 4.01, 41.88], [-4.11, 3.17, 40.01], [-6.15, 4.02, 39.25], [-4.8, 4.68, 38.26], [-6.86, 5.54, 37.39], [-5.47, -1.19, 48.76], [-7.5, -0.36, 47.96], [-6.15, 0.32, 47.01], [-8.18, 1.15, 46.22], [-6.14, 0.32, 44.4], [-8.18, 1.16, 43.65], [-5.47, -1.19, 42.63], [-7.5, -0.35, 41.88], [-5.47, -1.19, 40.01], [-7.5, -0.35, 39.26], [-6.16, 0.34, 38.3], [-8.17, 1.2, 37.53], [-6.83, 1.83, 48.76], [-8.86, 2.66, 47.96], [-7.5, 3.33, 47.01], [-9.53, 4.17, 46.22], [-7.5, 3.34, 44.4], [-9.53, 4.17, 43.65], [-6.82, 1.83, 42.63], [-8.86, 2.66, 41.88], [-6.82, 1.83, 40.05], [-8.87, 2.69, 39.28], [-7.51, 3.36, 38.4], [-9.56, 4.19, 37.52], [-8.18, 4.84, 48.76], [-10.21, -1.7, 47.96], [-8.86, -1.03, 47.01], [-10.89, -0.19, 46.22], [-8.86, -1.02, 44.4], [-10.89, -0.19, 43.65], [-8.18, 4.84, 42.63], [-10.21, -1.69, 41.88], [-8.18, 4.86, 40.06], [-10.21, -1.69, 39.3], [-8.86, -1.03, 38.36], [-10.85, -0.22, 37.43], [-9.54, 0.48, 48.76], [-11.57, 1.32, 47.96], [-10.21, 1.99, 47.01], [-12.24, 2.83, 46.22], [-10.21, 1.99, 44.4], [-12.24, 2.83, 43.65], [-9.53, 0.48, 42.63], [-11.57, 1.32, 41.88], [-9.54, 0.5, 40.04], [-11.57, 1.32, 39.19], [-10.21, 2.01, 38.29], [-12.26, 2.86, 37.41], [-10.89, 3.5, 48.76], [-12.92, -3.04, 47.96], [-11.57, -2.37, 47.01], [-13.6, -1.53, 46.22], [-11.57, -2.36, 44.4], [-13.6, -1.53, 43.65], [-10.89, 3.5, 42.63], [-12.93, -3.04, 41.88], [-10.9, 3.49, 40.05], [-12.92, -3.05, 39.28], [-11.56, -2.37, 38.4], [-13.58, -1.55, 37.53], [-12.25, -0.86, 48.76], [-14.28, -0.02, 47.96], [-12.92, 0.65, 47.01], [-0.05, 5.18, 46.22], [-12.92, 0.65, 44.4], [-0.05, 5.18, 43.65], [-12.24, -0.86, 42.63], [-14.28, -0.02, 41.88], [-12.25, -0.84, 40.04], [-14.28, -0.01, 39.24], [-12.92, 0.64, 38.25], [-0.07, 5.15, 37.39], [-13.6, 2.16, 48.76], [-0.73, 6.69, 47.96], [-14.28, 3.67, 47.01], [-1.4, 0.82, 46.22], [-14.28, 3.67, 44.4], [-1.4, 0.82, 43.65], [-13.6, 2.16, 42.63], [-0.72, 6.69, 41.88], [-13.6, 2.15, 40.01], [-0.72, 6.66, 39.25], [-14.28, 3.66, 38.29], [-1.4, 0.78, 37.5], [-0.05, 1.49, 48.76], [-2.08, 2.33, 47.96], [-0.73, 3.0, 47.01], [-2.76, 3.84, 46.22], [-0.72, 3.0, 44.4], [-2.76, 3.84, 43.65], [-0.05, 1.49, 42.63], [-2.08, 2.33, 41.88], [-0.05, 1.48, 40.04], [-2.09, 2.33, 39.25], [-0.73, 2.99, 38.38], [-2.71, 3.83, 37.37]], "relaxed_positions_A": [[-10.64, 3.69, 7.24], [-10.64, 1.24, 9.01], [-12.77, 2.46, 10.76], [-10.65, 3.69, 12.48], [-10.65, 1.23, 14.26], [-12.78, 2.46, 17.44], [-12.78, 0.0, 19.21], [-10.65, 1.23, 20.94], [-12.78, 2.46, 22.67], [-12.78, 0.0, 24.45], [-10.65, 1.23, 27.63], [-12.78, 2.46, 29.41], [-12.75, 0.06, 30.87], [-11.19, 1.42, 34.79], [-11.59, -2.32, 35.61], [-6.38, 3.69, 7.24], [-6.38, 1.24, 9.01], [-8.51, 2.46, 10.76], [-6.39, 3.69, 12.48], [-6.39, 1.23, 14.26], [-8.52, 2.46, 17.44], [-8.52, 0.0, 19.21], [-6.39, 1.23, 20.94], [-8.52, 2.46, 22.67], [-8.52, 0.0, 24.45], [-6.39, 1.23, 27.63], [-8.52, 2.46, 29.41], [-8.46, -0.01, 31.04], [-7.27, 1.42, 32.85], [-7.55, 3.33, 35.68], [-8.51, 0.0, 7.24], [-8.51, 4.92, 9.01], [-10.64, -1.23, 10.76], [-8.52, 0.0, 12.48], [-8.52, 4.92, 14.26], [-10.65, -1.23, 17.44], [-10.65, 3.69, 19.21], [-8.52, 4.92, 20.94], [-10.65, -1.23, 22.67], [-10.65, 3.69, 24.45], [-8.52, 4.92, 27.63], [-10.65, -1.23, 29.41], [-10.71, 3.66, 30.89], [-9.5, 3.52, 33.15], [-8.56, -0.37, 35.33], [-2.12, 3.69, 7.24], [-2.12, 1.24, 9.01], [-4.25, 2.46, 10.76], [-2.13, 3.69, 12.48], [-2.13, 1.23, 14.26], [-4.26, 2.46, 17.44], [-4.26, 0.0, 19.21], [-2.13, 1.23, 20.94], [-4.26, 2.46, 22.67], [-4.26, 0.0, 24.45], [-2.13, 1.23, 27.63], [-4.26, 2.46, 29.41], [-4.09, 0.06, 31.28], [-2.04, 1.09, 32.57], [-4.06, 2.65, 35.01], [-4.25, 0.0, 7.24], [-4.25, 4.92, 9.01], [-6.38, -1.23, 10.76], [-4.26, 0.0, 12.48], [-4.26, 4.92, 14.26], [-6.39, -1.23, 17.44], [-6.39, 3.69, 19.21], [-4.26, 4.92, 20.94], [-6.39, -1.23, 22.67], [-6.39, 3.69, 24.45], [-4.26, 4.92, 27.63], [-6.39, -1.23, 29.41], [-6.24, 3.75, 31.45], [-4.25, 4.75, 32.9], [-5.47, -0.87, 35.01], [-12.77, 0.0, 7.24], [-12.77, -2.45, 9.01], [-14.9, -1.23, 10.76], [-12.78, 0.0, 12.48], [-12.78, -2.46, 14.26], [0.0, 2.46, 17.44], [-14.91, -3.69, 19.21], [-12.78, -2.46, 20.94], [0.0, 2.46, 22.67], [-14.91, -3.69, 24.45], [-12.78, -2.46, 27.63], [-14.91, -1.23, 29.41], [-0.14, 0.06, 31.12], [-13.4, -0.11, 33.34], [-0.62, 2.7, 35.57], [-14.9, -3.69, 7.24], [-14.9, 1.24, 9.01], [-2.12, 6.15, 10.76], [0.0, 7.38, 12.48], [-14.91, 1.23, 14.26], [-2.13, 6.15, 17.44], [-2.13, 3.69, 19.21], [0.0, 4.92, 20.94], [-2.13, 6.15, 22.67], [-2.13, 3.69, 24.45], [0.0, 4.92, 27.63], [-2.13, 6.15, 29.41], [-2.1, 3.41, 31.32], [-13.96, 2.64, 34.71], [-2.16, 6.16, 35.53], [-1.41, 4.51, 48.78], [-3.44, 5.35, 47.98], [-2.08, 6.02, 47.03], [-4.12, -0.52, 46.25], [-2.08, 6.02, 44.42], [-4.11, -0.52, 43.67], [-1.4, 4.51, 42.65], [-3.44, 5.35, 41.89], [-1.41, 4.5, 40.06], [-3.44, 5.33, 39.24], [-2.08, 5.99, 38.38], [-4.13, -0.54, 37.46], [-2.76, 0.15, 48.78], [-4.79, 0.99, 47.98], [-3.44, 1.66, 47.03], [-5.47, 2.5, 46.25], [-3.44, 1.66, 44.42], [-5.47, 2.5, 43.67], [-2.76, 0.15, 42.65], [-4.79, 0.99, 41.89], [-2.76, 0.14, 40.05], [-4.79, 1.0, 39.23], [-3.42, 1.64, 38.28], [-5.47, 2.54, 37.47], [-4.12, 3.17, 48.78], [-6.15, 4.0, 47.98], [-4.79, 4.68, 47.03], [-6.83, 5.52, 46.25], [-4.79, 4.68, 44.42], [-6.83, 5.52, 43.67], [-4.12, 3.17, 42.65], [-6.14, 4.01, 41.9], [-4.11, 3.17, 40.02], [-6.14, 4.03, 39.27], [-4.8, 4.68, 38.27], [-6.85, 5.55, 37.38], [-5.47, -1.19, 48.78], [-7.5, -0.35, 47.98], [-6.15, 0.32, 47.03], [-8.18, 1.16, 46.25], [-6.15, 0.32, 44.42], [-8.18, 1.16, 43.67], [-5.47, -1.19, 42.65], [-7.5, -0.35, 41.9], [-5.47, -1.19, 40.02], [-7.5, -0.35, 39.26], [-6.16, 0.36, 38.29], [-8.18, 1.21, 37.52], [-6.83, 1.83, 48.78], [-8.86, 2.66, 47.98], [-7.5, 3.34, 47.03], [-9.54, 4.17, 46.25], [-7.5, 3.34, 44.42], [-9.54, 4.18, 43.67], [-6.83, 1.83, 42.65], [-8.86, 2.67, 41.9], [-6.81, 1.83, 40.07], [-8.86, 2.68, 39.32], [-7.5, 3.36, 38.43], [-9.54, 4.18, 37.57], [-8.18, 4.84, 48.78], [-10.21, -1.7, 47.98], [-8.86, -1.02, 47.03], [-10.89, -0.19, 46.25], [-8.86, -1.02, 44.42], [-10.89, -0.18, 43.67], [-8.18, 4.85, 42.65], [-10.21, -1.69, 41.9], [-8.18, 4.86, 40.08], [-10.22, -1.69, 39.32], [-8.87, -1.04, 38.36], [-10.84, -0.22, 37.43], [-9.54, 0.49, 48.78], [-11.57, 1.32, 47.98], [-10.21, 1.99, 47.03], [-12.25, 2.83, 46.25], [-10.21, 2.0, 44.42], [-12.25, 2.83, 43.67], [-9.54, 0.49, 42.65], [-11.57, 1.32, 41.9], [-9.54, 0.5, 40.05], [-11.57, 1.33, 39.2], [-10.22, 2.02, 38.3], [-12.27, 2.86, 37.38], [-10.89, 3.5, 48.78], [-12.93, -3.04, 47.98], [-11.57, -2.37, 47.03], [-13.6, -1.53, 46.25], [-11.57, -2.36, 44.42], [-13.6, -1.53, 43.67], [-10.89, 3.5, 42.65], [-12.93, -3.04, 41.89], [-10.9, 3.49, 40.07], [-12.93, -3.05, 39.29], [-11.57, -2.37, 38.43], [-13.58, -1.54, 37.55], [-12.25, -0.86, 48.78], [-14.28, -0.02, 47.98], [-12.92, 0.65, 47.03], [-0.05, 5.18, 46.25], [-12.92, 0.65, 44.42], [-0.05, 5.18, 43.67], [-12.25, -0.86, 42.65], [-14.28, -0.01, 41.89], [-12.25, -0.84, 40.06], [-14.27, -0.02, 39.26], [-12.91, 0.63, 38.25], [-0.07, 5.14, 37.39], [-13.6, 2.16, 48.78], [-0.73, 6.69, 47.98], [-14.28, 3.67, 47.03], [-1.4, 0.82, 46.25], [-14.28, 3.67, 44.42], [-1.4, 0.82, 43.67], [-13.6, 2.16, 42.65], [-0.72, 6.69, 41.89], [-13.6, 2.15, 40.01], [-0.72, 6.67, 39.27], [-14.28, 3.67, 38.3], [-1.41, 0.79, 37.5], [-0.05, 1.49, 48.78], [-2.08, 2.33, 47.98], [-0.73, 3.0, 47.03], [-2.76, 3.84, 46.25], [-0.73, 3.0, 44.42], [-2.76, 3.84, 43.67], [-0.05, 1.49, 42.65], [-2.08, 2.33, 41.89], [-0.05, 1.48, 40.06], [-2.09, 2.32, 39.26], [-0.73, 3.0, 38.39], [-2.72, 3.82, 37.36]], "largest_force_eV_per_A": 0.041}, "notes_on_the_results": {"warnings": ["Spin–orbit coupling may close or invert Bi₂Te₂S's gap, so its edges may be out by a few tenths of an eV.", "The Fermi level has reached r²SCAN's own conduction band, whose carriers hold it back, so the barriers are less sure. The edges are read just behind the relaxed atoms.", "The joined cell has rearranged, moving an atom of Te in Bi₂Te₂S by 3.0 Å, and another search could end elsewhere.", "The crystals have begun to react or mix, and the values include that. These atoms have lost at least half of their shortest bonds to their own crystal, and are bonded to the other: 2 Bi of Bi₂Te₂S (from S to Ta).", "The comparison with measurements had no search of the whole zone, and took every spin–orbit shift from r²SCAN, so it doesn't test how the edges of Bi₂Te₂S are found here."], "why_null": "Values of electron_barrier_eV, hole_barrier_eV and interface_dipole_eV that aren't known to be sound are left out."}, "run_times": ["structure search with the learned potential PET-MAD and D3 (237 atoms): 805 s on 16 vCPUs (AMD EPYC).", "r²SCAN+rVV10 potentials and edges of a bulk crystal in our DFT code (5 atoms): 14 s on 16 vCPUs (AMD EPYC).", "HSE06 band edges of a bulk crystal in our DFT code (5 atoms): 16 s on 16 vCPUs (AMD EPYC).", "r²SCAN+rVV10 relaxation of a slab in our DFT code, 3 runs (105 to 237 atoms): 77 to 1,148 s each on 16 vCPUs (AMD EPYC).", "r²SCAN+rVV10 single point of a slab in our DFT code (237 atoms): 424 s on 60 vCPUs (AMD EPYC).", "r²SCAN+rVV10 single point of a slab in our DFT code, 2 runs (105 to 132 atoms): 151 to 238 s each on 16 vCPUs (AMD EPYC).", "HSE06 band edges of Bi₂Te₂S, at listed points and over the zone, in our DFT code (5 atoms): 21 s on 16 vCPUs (Intel Xeon).", "HSE06 band edges of Bi₂Te₂S over the zone, without and with spin–orbit coupling, each started from r²SCAN, in our DFT code (5 atoms): 418 s on 16 vCPUs (Intel Xeon)."]}